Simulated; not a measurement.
{"formula": "Sr2AuF6", "space_group": "Cmce", "property": "magnetic ground state among collinear orders", "method": {"name": "r²SCAN", "program": "dft", "known_error": "On insulators without a U in our tests, it told rightly whether a magnet has a net moment or is an antiferromagnet in 124 of 135, missed measured ordered moments by 0.4 μB on average, and gave an order to 9 of 22 that really have none. Its competing phases and elements may have used one too. Put on one zero, their energies agreed within 0.13 meV per atom in nine of ten, but about one magnetic run in fifty ended in another state."}, "notes": ["The moments are spins alone, and a site's is that within a sphere whose radius is about 0.4 of its atom's shortest bond.", "A label such as F2 counts that element's sites, in the structure's order.", "The values with spin–orbit coupling rest on a further run, with no atom moved and the spins started along c. All the others leave it out.", "With spin–orbit coupling a gap in r²SCAN is usually too narrow, so it needn't be nearer the real one than the gap without."], "caution": "Some of these results are doubtful; see the notes after them.", "structure": {"cell": {"a": 17.126, "b": 5.802, "c": 5.798}, "sites": [["Sr", "8d", 0.3337, 0, 0], ["Au", "4a", 0, 0, 0], ["F", "8e", 0.25, 0.2428, 0.25], ["F", "16g", 0.0887, 0.1785, 0.821]], "relaxed_in": "r²SCAN", "starting_structure": "a guess, made by putting other elements into another crystal's structure, and relaxing or resizing it with learned potentials"}, "values": {"magnetic_order": "antiferromagnetic", "kind_of_order_is_decided_in_this_method": false, "net_moment_μB_per_formula_unit": 0.0, "site_moments_μB": {"Au": [0.59, -0.59], "F2": [0.09, -0.09]}, "with_spin_orbit": {"sizes_of_spin_moments_μB": {"Au": 0.57}}, "without_it_on_the_same_k_points": {"sizes_of_spin_moments_μB": {"Au": 0.59}}, "list_of_orders": [{"order": "spins opposed in half of the Au–Au pairs at 4.10 Å, all at 5.80 Å and half at 9.04 Å", "energy_meV_per_magnetic_atom": -0.2}, {"order": "spins opposed in half of the Au–Au pairs at 4.10 Å, half at 5.80 Å and none at 9.04 Å", "energy_meV_per_magnetic_atom": -0.1}, {"order": "spins opposed in half of the Au–Au pairs at 4.10 Å, half at 5.80 Å and all at 9.04 Å", "energy_meV_per_magnetic_atom": -0.1}, {"order": "the ground state's order (spins opposed in all of the Au–Au pairs at 4.10 Å, none at 5.80 Å and none at 9.04 Å)", "energy_meV_per_magnetic_atom": -0.1}, {"order": "parallel spins", "energy_meV_per_magnetic_atom": 0}]}, "ground_state": {"method": "r²SCAN", "program": "dft", "energy_above_hull_meV_per_atom": 40}, "notes_on_the_results": {"notes": ["By their coarse meshes of k-points, the list's energies can be several meV off.", "The lowest orders that were compared lie within 1 meV per magnetic atom of each other, so in this method the crystal would order only below about 10 K, if at all, unless other pairs of spins couple more strongly.", "The magnetic order is undecided, since the lowest states are too close to rank with confidence. One of them has a net moment of 1.0 μB per formula unit, and the values are for another. Spins are opposed in all of the Au–Au pairs at 4.10 Å and in none at 5.80 Å. The spins form alternating (001) layers, 2.9 Å apart.", "This is the lowest state found from nine collinear starts. The list's distances and energies, per Au, are from rougher runs with fewer k-points, on the structure relaxed from parallel spins. With the full k-points, and relaxed only where that promised a gain, this state lies 0.1 meV per Au below parallel spins. Relaxing this order promised next to no gain, so its structure is the one to which the parallel start relaxed. The order that is lowest in the list has no final run to set against this one, so the pattern of the opposed spins is in doubt. The list leaves out further states, from −0.1 up.", "Without a U, the gap in r²SCAN of a compound with moments on an open d shell can be several times too narrow."]}}